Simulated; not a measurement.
{"material": "Pnma BaCu₂Se₂(100) on Immm LiC(011)", "family": "junctions of semiconductors and insulators", "design": {"substrate": "LiC", "film": "BaCu2Se2", "fit": 1}, "method": "One abrupt interface between two stoichiometric slabs in vacuum, at 0 K, with the film strained to the substrate. Indices are on the axes of each space group's standard setting. Each crystal was relaxed beforehand in r²SCAN+rVV10 in VASP. The learned potential PET-MAD ranked its faces and endings, and with D3 chose the arrangement, and but for magnetic metals and some other magnets set the film's thinning and inner displacements and each slab's far face, which DFT holds as they are. r²SCAN+rVV10 in our DFT code (PAW, 480 eV, dipole correction) relaxed up to 6 Å on each side of the interface, and the same atoms of each slab alone, for up to three pairs of endings. The values are those of the pair with the highest work of separation less the cost of its two cuts, which is the potential's. Band edges are those of the unstrained bulk crystals in HSE06, plus any spin–orbit shift from r²SCAN in VASP, lined up by the atoms' potentials in each slab's middle, and followed to the interface along any field there.", "check_against_measurements": {"summary": "The valence offsets were compared with published measurements on 103 pairs, whatever face was measured, and the conduction offsets on 40, many of them derived from measured gaps. They were 0.91 and 0.93 eV off (root mean square). Half of the valence offsets were within 0.38 eV, but 19 missed by over 1 eV, and the worst by 3.9 eV. Sorted afterwards, those with a face that is said to be made neutral by a partly filled plane, or with a warning of a field, did no better than predicting no change, and those with a gap of over 6 eV were about 1.2 eV off. The work and the dipole are unchecked. About a fifth of the library was added after this comparison: most of its magnets, ordered alloys and semimetals, every crystal of over 24 atoms, and those with Pr, Nd or a noble gas.", "properties": {"valence offset": {"bar": "missed, with a mean error in a change of 0.92 eV, against a bar of 0.35 and 1.76 for predicting no change", "least_change_taken_as_resolved": "0.95 eV"}, "conduction offset": {"bar": "missed, with a mean error in a change of 0.70 eV, against a bar of 0.35 and 1.42 for predicting no change", "least_change_taken_as_resolved": "0.95 eV"}}}, "known_limit": "Where a line on other endings gives only their values, their warnings weren't printed. Such an ending may have a field, charge in its bands, next to no gap or rearranged atoms, as about half of those in a test of junctions did. Our DFT code often warns that a k-mesh, which is shifted off Γ, lacks the crystal's symmetry. For 107 bulk crystals with that warning, the HSE06 gaps were within 0.1 eV of VASP's. Its effect on the slabs is untested.", "warnings": ["Nothing tests whether the two crystals would react, or whether this interface could be grown. Other faces, endings or oxygen contents can give very different values."], "substrate": {"formula": "LiC", "space_group": "Immm", "lattice_lengths_A": [3.582, 4.812, 5.329], "face": "(011)", "cells_in_the_ending": 1, "outer_planes_before_relaxing": "Li, C at 0.5 Å, C at 1.4 Å, Li at 1.9 Å", "hse06_gap_eV": 4.64, "r2scan_rvv10_gap_without_spin_orbit_coupling_eV": 3.68, "spin_orbit_coupling_included": false, "bare_ionisation_energy_eV": 6.16, "bare_electron_affinity_eV": 1.52}, "film": {"formula": "BaCu2Se2", "space_group": "Pnma", "lattice_lengths_A": [9.511, 4.175, 10.752], "face": "(100)", "cells_in_the_ending": 1, "outer_planes_before_relaxing": "Cu₂, Se at 0.5 Å, Se at 0.9 Å, Cu₂ at 1.4 Å", "note": "The lattice lengths are the unstrained crystal's, and the bare levels the strained film's.", "hse06_gap_eV": 1.69, "r2scan_rvv10_gap_without_spin_orbit_coupling_eV": 1.0, "spin_orbit_coupling_included": true, "bare_ionisation_energy_eV": 5.47, "bare_electron_affinity_eV": 3.78}, "fit": "2 cells of BaCu₂Se₂(100) on 7 of LiC(011), with [010] along [11-1], in 90.0 Å² and 268 atoms; the film is strained by +4.8% and −4.3% in the plane and +0.1% along its normal", "values": {"valence_offset_eV": 2.27, "conduction_offset_eV": -0.69, "work_of_separation_J_per_m2": 1.17, "shortest_distance_across_A": 1.87, "interface_dipole_eV": 1.58, "alignment": "straddling (type I), with the lower conduction edge in BaCu₂Se₂ and the higher valence edge in BaCu₂Se₂"}, "standard_errors": {}, "definitions": {"valence_offset_eV": "The film's valence edge less the substrate's.", "conduction_offset_eV": "The film's conduction edge less the substrate's.", "work_of_separation_J_per_m2": "The energy to part the interface into two relaxed slabs, with the film still strained.", "shortest_distance_across_A": "The shortest distance between an atom of the substrate and one of the film.", "interface_dipole_eV": "How far joining raises the film's levels against the substrate's, from where a common vacuum level puts them."}, "search": ["the learned potential PET-MAD, with D3's dispersion, relaxed 48 placings of 3 pairs of endings, and has a work of separation of 1.26 J/m² for this one", "LiC ends, before relaxing and in one cell of its face, in Li, C at 0.5 Å, C at 1.4 Å, Li at 1.9 Å", "BaCu₂Se₂ ends, before relaxing and in one cell of its face, in Cu₂, Se at 0.5 Å, Se at 0.9 Å, Cu₂ at 1.4 Å"], "other_endings": ["in the same DFT with BaCu₂Se₂ ending in Se, Ba₂ at 0.9 Å, Se at 1.7 Å, Cu₂ at 2.6 Å, which ranks 0.66 J/m² behind: valence offset +2.62 eV, conduction offset −0.34 eV, dipole +0.57 eV and work of separation 0.51 J/m² (its joined cell's furthest atom, of C, moved 1.32 Å; less sure, for a rearranged joined cell)"], "bonding": "shortest distance across 1.87 Å (Cu–C, the film's atom first); contacts within 1.17 times their covalent radii and 0.7 Å of both atoms' shortest: Cu–C 5.6 per nm² at 1.87–1.94 Å, Cu–Li 2.2 per nm² at 2.46–2.49 Å, Se–Li 4.4 per nm² at 2.54–2.62 Å", "structure": {"cell_A": [[1.791, 3.59, 0.0], [-19.7, 10.77, 0.0], [0.0, 0.0, 57.6]], "symbols": "Li C C Li Li C C Li Li C C Li Li C C Li Li C C Li Li C C Li Li C C Li Li C C Li Li C C Li Li C C Li Li C C Li Li C C Li Li C C Li Li C C Li Li C C Li Li C C Li Li C C Li Li C C Li Li C C Li Li C C Li Li C C Li Li C C Li Li C C Li Li C C Li Li C C Li Li C C Li Li C C Li Li C C Li Li C C Li Li C C Li Li C C Li Li C C Li Li C C Li Li C C Li Li C C Li Li C C Li Li C C Li Li C C Li Li C C Li Li C C Li Li C C Li Li C C Li Se Ba Ba Se Cu Cu Se Se Cu Cu Se Ba Ba Se Cu Cu Se Se Cu Cu Se Ba Ba Se Cu Cu Se Se Cu Cu Se Ba Ba Se Cu Cu Se Se Cu Cu Se Ba Ba Se Cu Cu Se Se Cu Cu Se Ba Ba Se Cu Cu Se Se Cu Cu Se Ba Ba Se Cu Cu Se Se Cu Cu Se Ba Ba Se Cu Cu Se Se Cu Cu Se Ba Ba Se Cu Cu Se Se Cu Cu Se Ba Ba Se Cu Cu Se Se Cu Cu", "substrate_atoms": 168, "positions_from_the_learned_potential_A": [[-16.12, 12.02, 6.72], [-17.91, 10.52, 7.1], [-14.33, 11.4, 7.98], [-16.11, 9.95, 8.46], [-14.33, 11.64, 10.18], [-16.12, 10.2, 10.66], [-16.12, 11.04, 11.58], [-16.12, 13.18, 12.05], [-16.12, 11.28, 13.75], [-17.91, 9.83, 14.22], [-17.91, 10.67, 15.15], [-16.12, 9.22, 15.62], [-14.33, 10.92, 17.33], [-16.12, 9.47, 17.79], [-16.12, 10.31, 18.72], [-16.12, 12.45, 19.19], [-16.12, 10.55, 20.9], [-16.12, 12.69, 21.36], [-17.92, 9.95, 22.29], [-14.32, 12.1, 22.72], [-17.93, 10.22, 24.5], [-14.32, 12.32, 24.87], [-16.15, 9.72, 25.64], [-15.98, 11.7, 26.34], [-10.75, 8.43, 6.72], [-12.54, 6.93, 7.1], [-8.95, 7.81, 7.98], [-10.74, 6.36, 8.46], [-8.96, 8.05, 10.18], [-10.75, 6.61, 10.66], [-10.75, 7.45, 11.58], [-10.75, 9.59, 12.05], [-10.75, 7.69, 13.75], [-10.75, 9.83, 14.22], [-12.54, 7.08, 15.15], [-8.95, 9.22, 15.62], [-8.95, 7.33, 17.33], [-10.75, 5.88, 17.79], [-10.75, 6.72, 18.72], [-10.75, 8.86, 19.19], [-10.75, 6.96, 20.9], [-10.75, 9.1, 21.36], [-10.76, 9.95, 22.28], [-9.0, 8.47, 22.8], [-10.72, 10.14, 24.42], [-9.06, 8.68, 24.97], [-8.72, 8.45, 26.15], [-10.88, 8.19, 26.62], [-14.33, 8.43, 6.72], [-14.33, 10.52, 7.1], [-12.54, 7.81, 7.98], [-12.53, 9.95, 8.46], [-12.54, 8.05, 10.18], [-12.54, 10.2, 10.66], [-12.54, 11.04, 11.58], [-14.33, 9.59, 12.05], [-12.54, 11.28, 13.75], [-14.33, 9.83, 14.22], [-14.33, 10.67, 15.15], [-12.54, 9.22, 15.62], [-12.54, 7.33, 17.33], [-12.54, 9.47, 17.79], [-12.54, 10.31, 18.72], [-14.33, 8.86, 19.19], [-12.54, 10.55, 20.9], [-14.33, 9.1, 21.36], [-14.31, 9.95, 22.28], [-12.54, 8.52, 22.77], [-14.34, 10.24, 24.41], [-12.48, 8.8, 25.02], [-12.5, 9.6, 25.98], [-14.41, 8.32, 26.19], [-5.37, 4.84, 6.72], [-5.37, 6.93, 7.1], [-3.58, 4.22, 7.98], [-3.58, 6.36, 8.46], [-3.58, 4.46, 10.18], [-5.38, 3.02, 10.66], [-5.37, 3.86, 11.58], [-5.37, 6.0, 12.05], [-5.37, 4.1, 13.75], [-5.37, 6.24, 14.22], [-5.37, 7.08, 15.15], [-3.58, 5.63, 15.62], [-3.58, 3.74, 17.33], [-3.58, 5.88, 17.79], [-5.37, 3.13, 18.72], [-5.37, 5.27, 19.19], [-5.37, 3.37, 20.9], [-5.37, 5.51, 21.36], [-5.4, 6.36, 22.28], [-3.57, 4.9, 22.68], [-5.29, 6.38, 24.39], [-3.57, 5.17, 24.77], [-3.31, 5.41, 25.96], [-5.13, 4.13, 26.36], [-7.16, 8.43, 6.72], [-8.96, 6.93, 7.1], [-7.16, 4.22, 7.98], [-7.16, 6.36, 8.46], [-7.17, 4.46, 10.18], [-7.17, 6.61, 10.66], [-7.16, 7.45, 11.58], [-8.95, 6.0, 12.05], [-7.16, 7.69, 13.75], [-8.95, 6.24, 14.22], [-8.95, 7.08, 15.15], [-7.16, 5.63, 15.62], [-5.37, 7.33, 17.33], [-7.16, 5.88, 17.79], [-7.16, 6.72, 18.72], [-8.95, 5.27, 19.19], [-7.16, 6.96, 20.9], [-8.95, 5.51, 21.36], [-8.95, 6.26, 22.37], [-7.15, 4.91, 22.83], [-9.02, 6.37, 24.6], [-7.04, 5.03, 25.14], [-7.11, 5.27, 26.37], [-6.84, 7.4, 26.48], [-0.0, 1.25, 6.72], [-0.0, 3.34, 7.1], [-17.91, 11.4, 7.98], [-17.91, 13.54, 8.46], [-17.91, 11.64, 10.18], [-17.91, 13.79, 10.66], [0.0, 0.27, 11.58], [-0.0, 2.41, 12.05], [-0.0, 0.51, 13.75], [-0.0, 2.65, 14.22], [-0.0, 3.49, 15.15], [-17.91, 12.81, 15.62], [-17.91, 10.92, 17.33], [-17.91, 13.06, 17.79], [-17.91, 13.9, 18.72], [-0.0, 1.68, 19.19], [-17.91, 14.14, 20.9], [0.0, 1.92, 21.36], [0.03, 2.77, 22.27], [-17.89, 12.13, 22.8], [0.05, 2.92, 24.4], [-17.91, 12.45, 25.1], [-17.91, 12.93, 26.25], [-0.17, 0.99, 26.42], [-1.79, 4.84, 6.72], [-3.58, 3.34, 7.1], [0.0, 4.22, 7.98], [-1.79, 2.77, 8.46], [-0.0, 4.46, 10.18], [-1.79, 3.02, 10.66], [-1.79, 3.86, 11.58], [-3.58, 2.41, 12.05], [-1.79, 4.1, 13.75], [-3.58, 2.65, 14.22], [-3.58, 3.49, 15.15], [-1.79, 2.04, 15.62], [-0.0, 3.74, 17.33], [-1.79, 2.29, 17.79], [-1.79, 3.13, 18.72], [-1.79, 5.27, 19.19], [-1.79, 3.37, 20.9], [-1.79, 5.51, 21.36], [-3.55, 2.77, 22.28], [-1.75, 1.29, 22.71], [-3.46, 2.9, 24.43], [-1.69, 1.38, 24.85], [-1.71, 2.37, 25.6], [-1.38, 4.26, 26.41], [-2.84, 2.82, 50.88], [-3.94, 5.63, 50.13], [-0.28, 1.31, 49.83], [-6.95, 7.29, 49.43], [-2.84, 2.77, 48.46], [-7.1, 5.11, 48.3], [-0.67, 3.86, 47.75], [-4.93, 3.91, 47.54], [-18.06, 13.35, 47.31], [-2.79, 5.05, 46.91], [-18.33, 11.24, 46.16], [-5.44, 6.5, 45.41], [-1.41, 2.01, 45.21], [-2.66, 4.95, 44.46], [-18.42, 11.31, 43.66], [-4.34, 3.56, 43.43], [0.94, 2.97, 43.08], [-6.47, 4.75, 42.77], [-1.18, 4.15, 42.41], [-6.8, 7.19, 42.18], [-2.86, 2.77, 41.39], [-4.11, 5.7, 40.65], [-0.08, 1.22, 40.44], [-6.89, 7.26, 39.7], [-2.77, 2.7, 38.9], [-7.0, 5.06, 38.68], [-0.65, 3.85, 38.32], [-4.88, 3.86, 38.01], [-18.22, 13.43, 37.66], [-2.76, 5.02, 37.43], [-18.33, 11.23, 36.63], [-5.44, 6.5, 35.88], [-1.41, 2.01, 35.68], [-2.66, 4.95, 34.94], [-18.42, 11.31, 34.14], [-4.34, 3.56, 33.91], [0.94, 2.97, 33.56], [-6.47, 4.75, 33.25], [-1.14, 4.17, 32.91], [-6.79, 7.21, 32.9], [-2.8, 2.76, 31.92], [-4.05, 5.76, 31.23], [-0.09, 1.22, 30.92], [-6.92, 7.44, 29.59], [-2.64, 2.63, 29.28], [-7.44, 5.48, 28.24], [-0.46, 3.79, 28.81], [-4.7, 3.92, 28.88], [-18.14, 13.33, 28.09], [-3.25, 5.46, 27.84], [-12.69, 8.21, 50.88], [-13.79, 11.01, 50.13], [-10.13, 6.69, 49.83], [-16.8, 12.68, 49.43], [-12.69, 8.16, 48.46], [-16.95, 10.5, 48.3], [-10.52, 9.24, 47.75], [-14.78, 9.3, 47.54], [-8.21, 7.97, 47.31], [-12.64, 10.44, 46.91], [-8.48, 5.85, 46.16], [-15.29, 11.89, 45.41], [-11.26, 7.4, 45.21], [-12.51, 10.33, 44.46], [-8.57, 5.92, 43.66], [-14.19, 8.95, 43.43], [-8.91, 8.35, 43.08], [-16.32, 10.13, 42.77], [-11.03, 9.54, 42.41], [-16.65, 12.57, 42.18], [-12.71, 8.16, 41.39], [-13.96, 11.09, 40.65], [-9.93, 6.61, 40.44], [-16.74, 12.65, 39.7], [-12.62, 8.08, 38.9], [-16.85, 10.44, 38.68], [-10.5, 9.24, 38.32], [-14.73, 9.25, 38.01], [-8.37, 8.05, 37.66], [-12.61, 10.4, 37.43], [-8.48, 5.85, 36.63], [-15.29, 11.89, 35.88], [-11.26, 7.4, 35.68], [-12.51, 10.33, 34.94], [-8.57, 5.92, 34.14], [-14.19, 8.95, 33.91], [-8.91, 8.35, 33.56], [-16.32, 10.13, 33.25], [-11.02, 9.49, 32.95], [-16.65, 12.58, 32.63], [-12.69, 8.08, 32.0], [-13.9, 10.95, 31.18], [-9.88, 6.64, 30.9], [-16.75, 12.52, 29.96], [-12.66, 8.02, 29.53], [-16.68, 10.23, 29.34], [-10.56, 9.22, 29.03], [-14.72, 8.99, 28.64], [-8.53, 8.29, 28.03], [-12.64, 10.06, 27.86]], "relaxed_positions_A": [[-16.12, 12.02, 6.72], [-17.91, 10.52, 7.1], [-14.33, 11.4, 7.98], [-16.11, 9.95, 8.46], [-14.33, 11.64, 10.18], [-16.12, 10.2, 10.66], [-16.12, 11.04, 11.58], [-16.12, 13.18, 12.05], [-16.12, 11.28, 13.75], [-17.91, 9.83, 14.22], [-17.91, 10.67, 15.15], [-16.12, 9.22, 15.62], [-14.33, 10.92, 17.33], [-16.12, 9.47, 17.79], [-16.12, 10.31, 18.72], [-16.12, 12.45, 19.19], [-16.12, 10.55, 20.9], [-16.12, 12.69, 21.36], [-17.93, 9.94, 22.29], [-14.33, 12.1, 22.72], [-17.94, 10.21, 24.52], [-14.31, 12.31, 24.87], [-16.14, 9.7, 25.65], [-15.97, 11.66, 26.4], [-10.75, 8.43, 6.72], [-12.54, 6.93, 7.1], [-8.95, 7.81, 7.98], [-10.74, 6.36, 8.46], [-8.96, 8.05, 10.18], [-10.75, 6.61, 10.66], [-10.75, 7.45, 11.58], [-10.75, 9.59, 12.05], [-10.75, 7.69, 13.75], [-10.75, 9.83, 14.22], [-12.54, 7.08, 15.15], [-8.95, 9.22, 15.62], [-8.95, 7.33, 17.33], [-10.75, 5.88, 17.79], [-10.75, 6.72, 18.72], [-10.75, 8.86, 19.19], [-10.75, 6.96, 20.9], [-10.75, 9.1, 21.36], [-10.76, 9.96, 22.28], [-9.01, 8.46, 22.82], [-10.71, 10.14, 24.44], [-9.06, 8.66, 24.96], [-8.74, 8.45, 26.16], [-10.89, 8.21, 26.67], [-14.33, 8.43, 6.72], [-14.33, 10.52, 7.1], [-12.54, 7.81, 7.98], [-12.53, 9.95, 8.46], [-12.54, 8.05, 10.18], [-12.54, 10.2, 10.66], [-12.54, 11.04, 11.58], [-14.33, 9.59, 12.05], [-12.54, 11.28, 13.75], [-14.33, 9.83, 14.22], [-14.33, 10.67, 15.15], [-12.54, 9.22, 15.62], [-12.54, 7.33, 17.33], [-12.54, 9.47, 17.79], [-12.54, 10.31, 18.72], [-14.33, 8.86, 19.19], [-12.54, 10.55, 20.9], [-14.33, 9.1, 21.36], [-14.31, 9.95, 22.28], [-12.54, 8.51, 22.79], [-14.33, 10.24, 24.41], [-12.48, 8.8, 25.02], [-12.51, 9.59, 26.0], [-14.4, 8.33, 26.2], [-5.37, 4.84, 6.72], [-5.37, 6.93, 7.1], [-3.58, 4.22, 7.98], [-3.58, 6.36, 8.46], [-3.58, 4.46, 10.18], [-5.38, 3.02, 10.66], [-5.37, 3.86, 11.58], [-5.37, 6.0, 12.05], [-5.37, 4.1, 13.75], [-5.37, 6.24, 14.22], [-5.37, 7.08, 15.15], [-3.58, 5.63, 15.62], [-3.58, 3.74, 17.33], [-3.58, 5.88, 17.79], [-5.37, 3.13, 18.72], [-5.37, 5.27, 19.19], [-5.37, 3.37, 20.9], [-5.37, 5.51, 21.36], [-5.39, 6.37, 22.27], [-3.57, 4.89, 22.7], [-5.28, 6.38, 24.39], [-3.58, 5.16, 24.77], [-3.31, 5.39, 25.97], [-5.13, 4.14, 26.36], [-7.16, 8.43, 6.72], [-8.96, 6.93, 7.1], [-7.16, 4.22, 7.98], [-7.16, 6.36, 8.46], [-7.17, 4.46, 10.18], [-7.17, 6.61, 10.66], [-7.16, 7.45, 11.58], [-8.95, 6.0, 12.05], [-7.16, 7.69, 13.75], [-8.95, 6.24, 14.22], [-8.95, 7.08, 15.15], [-7.16, 5.63, 15.62], [-5.37, 7.33, 17.33], [-7.16, 5.88, 17.79], [-7.16, 6.72, 18.72], [-8.95, 5.27, 19.19], [-7.16, 6.96, 20.9], [-8.95, 5.51, 21.36], [-8.96, 6.27, 22.36], [-7.15, 4.9, 22.84], [-9.01, 6.35, 24.63], [-7.04, 5.03, 25.11], [-7.11, 5.25, 26.35], [-6.85, 7.39, 26.5], [-0.0, 1.25, 6.72], [-0.0, 3.34, 7.1], [-17.91, 11.4, 7.98], [-17.91, 13.54, 8.46], [-17.91, 11.64, 10.18], [-17.91, 13.79, 10.66], [0.0, 0.27, 11.58], [0.0, 2.41, 12.05], [0.0, 0.51, 13.75], [0.0, 2.65, 14.22], [0.0, 3.49, 15.15], [-17.91, 12.81, 15.62], [-17.91, 10.92, 17.33], [-17.91, 13.06, 17.79], [-17.91, 13.9, 18.72], [0.0, 1.68, 19.19], [-17.91, 14.14, 20.9], [0.0, 1.92, 21.36], [0.02, 2.77, 22.27], [-17.91, 12.12, 22.83], [0.03, 2.92, 24.4], [-17.92, 12.44, 25.1], [-17.89, 12.91, 26.27], [-0.18, 0.99, 26.46], [-1.79, 4.84, 6.72], [-3.58, 3.34, 7.1], [0.0, 4.22, 7.98], [-1.79, 2.77, 8.46], [-0.0, 4.46, 10.18], [-1.79, 3.02, 10.66], [-1.79, 3.86, 11.58], [-3.58, 2.41, 12.05], [-1.79, 4.1, 13.75], [-3.58, 2.65, 14.22], [-3.58, 3.49, 15.15], [-1.79, 2.04, 15.62], [0.0, 3.74, 17.33], [-1.79, 2.29, 17.79], [-1.79, 3.13, 18.72], [-1.79, 5.27, 19.19], [-1.79, 3.37, 20.9], [-1.79, 5.51, 21.36], [-3.56, 2.78, 22.28], [-1.77, 1.28, 22.72], [-3.47, 2.89, 24.44], [-1.7, 1.38, 24.86], [-1.71, 2.36, 25.64], [-1.39, 4.23, 26.46], [-2.83, 2.81, 50.93], [-3.92, 5.61, 50.18], [-0.27, 1.29, 49.88], [-6.94, 7.28, 49.48], [-2.82, 2.76, 48.51], [-7.09, 5.1, 48.35], [-0.65, 3.84, 47.8], [-4.92, 3.89, 47.59], [-18.04, 13.33, 47.36], [-2.77, 5.03, 46.96], [-18.31, 11.22, 46.22], [-5.43, 6.49, 45.46], [-1.4, 2.0, 45.26], [-2.65, 4.93, 44.51], [-18.41, 11.29, 43.71], [-4.32, 3.55, 43.48], [0.96, 2.95, 43.13], [-6.45, 4.73, 42.82], [-1.17, 4.14, 42.46], [-6.79, 7.17, 42.23], [-2.84, 2.75, 41.44], [-4.1, 5.69, 40.7], [-0.07, 1.21, 40.49], [-6.87, 7.25, 39.75], [-2.76, 2.68, 38.95], [-6.98, 5.04, 38.73], [-0.63, 3.84, 38.37], [-4.86, 3.85, 38.06], [-18.2, 13.42, 37.71], [-2.74, 5.0, 37.48], [-18.32, 11.21, 36.68], [-5.43, 6.49, 35.93], [-1.4, 2.0, 35.73], [-2.65, 4.93, 34.99], [-18.41, 11.29, 34.19], [-4.32, 3.55, 33.96], [0.96, 2.95, 33.61], [-6.45, 4.73, 33.3], [-1.14, 4.16, 32.94], [-6.79, 7.2, 33.0], [-2.78, 2.75, 31.95], [-4.04, 5.77, 31.24], [-0.1, 1.22, 30.96], [-6.93, 7.43, 29.56], [-2.65, 2.6, 29.24], [-7.41, 5.45, 28.22], [-0.43, 3.76, 28.82], [-4.69, 3.93, 28.89], [-18.08, 13.28, 28.11], [-3.27, 5.5, 27.84], [-12.68, 8.19, 50.93], [-13.77, 10.99, 50.18], [-10.12, 6.68, 49.88], [-16.79, 12.66, 49.48], [-12.67, 8.14, 48.51], [-16.94, 10.48, 48.35], [-10.5, 9.23, 47.8], [-14.77, 9.28, 47.59], [-8.19, 7.95, 47.36], [-12.62, 10.42, 46.96], [-8.46, 5.84, 46.22], [-15.28, 11.87, 45.46], [-11.24, 7.38, 45.26], [-12.5, 10.32, 44.51], [-8.56, 5.9, 43.71], [-14.17, 8.93, 43.48], [-8.89, 8.34, 43.13], [-16.3, 10.12, 42.82], [-11.02, 9.52, 42.46], [-16.64, 12.56, 42.23], [-12.69, 8.14, 41.44], [-13.95, 11.07, 40.7], [-9.92, 6.59, 40.49], [-16.72, 12.63, 39.75], [-12.61, 8.07, 38.95], [-16.83, 10.43, 38.73], [-10.48, 9.22, 38.37], [-14.71, 9.23, 38.06], [-8.35, 8.03, 37.71], [-12.59, 10.38, 37.48], [-8.47, 5.83, 36.68], [-15.28, 11.87, 35.93], [-11.24, 7.38, 35.73], [-12.5, 10.32, 34.99], [-8.56, 5.9, 34.19], [-14.17, 8.93, 33.96], [-8.89, 8.34, 33.61], [-16.3, 10.12, 33.3], [-11.03, 9.48, 32.98], [-16.66, 12.58, 32.7], [-12.66, 8.06, 32.02], [-13.91, 10.94, 31.21], [-9.87, 6.64, 30.93], [-16.73, 12.51, 30.02], [-12.67, 8.04, 29.54], [-16.68, 10.23, 29.34], [-10.56, 9.24, 29.06], [-14.74, 8.96, 28.64], [-8.55, 8.3, 28.03], [-12.66, 10.07, 27.87]], "largest_force_eV_per_A": 0.015}, "run_times": ["structure search with the learned potential PET-MAD and D3 (268 atoms): 846 s on 16 vCPUs (AMD EPYC).", "r²SCAN+rVV10 potentials and edges of a bulk crystal in our DFT code, 2 runs (4 to 20 atoms): 5 to 10 s each on 16 vCPUs (AMD EPYC).", "HSE06 band edges of a bulk crystal in our DFT code (4 atoms): 4 s on 16 vCPUs (AMD EPYC).", "HSE06 band edges of a bulk crystal in our DFT code (20 atoms): 23 s on 60 vCPUs (AMD EPYC).", "r²SCAN+rVV10 relaxation of a slab in our DFT code, 5 runs (100 to 268 atoms): 98 to 2,319 s each on 16 vCPUs (AMD EPYC, Intel Xeon).", "r²SCAN+rVV10 single point of a slab in our DFT code, 2 runs (268 atoms): 236 to 539 s each on 60 vCPUs (AMD EPYC).", "r²SCAN+rVV10 single point of a slab in our DFT code, 3 runs (100 to 168 atoms): 89 to 166 s each on 16 vCPUs (AMD EPYC, Intel Xeon)."]}